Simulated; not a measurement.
{"formula": "SrCa6O(PO4)4", "space_group": "R-3m", "property": "lattice thermal conductivity", "of": {"temperature_K": 300}, "method": {"name": "harmonic phonons by finite displacements in r²SCAN", "program": "Our DFT code for the forces and phonopy 4.13 for the interpolation, with our own scripts for the force constants and sums", "known_error": "In our tests of r²SCAN, 11 of 136 crystals with a measured structure had an imaginary mode, and in 7 crystals whose lowest mode was at 20i to 73i cm⁻¹, VASP's lay within 9 cm⁻¹ of it."}, "notes": ["Wavevectors q are in the reciprocal axes of the conventional cell.", "The remaining notes are on the crystal's structure and ground state.", "The gap in r²SCAN is typically 20 to 30% too narrow, by our tests."], "caution": "Some of these results are doubtful; see the notes after them.", "structure": {"cell": {"a": 7.046, "c": 25.005}, "sites": [["Sr", "3a", 0, 0, 0], ["Ca", "18h", 0.1556, 0.8444, 0.4358], ["P", "6c", 0, 0, 0.1323], ["P", "6c", 0, 0, 0.3177], ["O", "3b", 0, 0, 0.5], ["O", "6c", 0, 0, 0.1942], ["O", "6c", 0, 0, 0.3798], ["O", "18h", 0.1191, 0.8809, 0.1133], ["O", "18h", 0.1186, 0.8814, 0.7039]], "relaxed_in": "r²SCAN", "starting_structure": "a guess, made by putting other elements into another crystal's structure, and relaxing or resizing it with learned potentials"}, "values": {"conductivity_W_per_m_K": null}, "ground_state": {"method": "r²SCAN", "program": "our DFT code", "energy_above_hull_meV_per_atom": 0, "magnetic_order": "none"}, "notes_on_the_results": {"notes": ["No conductivity was calculated, since the Boltzmann equation needs every phonon to be real.", "There are imaginary modes at 3 of the 4 wavevectors that were calculated. The lowest calculated mode is 74i cm⁻¹ at q = (0, 1/2, 1). It has 73% of its kinetic energy on O and 19% on Ca. O moves furthest. So the crystal would distort at 0 K, unless zero-point motion prevents it. Heat can make such a structure stable, which harmonic phonons can't show."]}, "run_times": {"this_property": ["Our DFT code, r²SCAN single point (28 atoms, 32 k-points): 16 s on 4 vCPUs (AMD EPYC).", "Our DFT code, r²SCAN single point, 87 runs: from 9 s (28 atoms, 32 k-points) to 23 s (56 atoms, 16 k-points) on 16 vCPUs, summing to 23 min.", "Our DFT code, r²SCAN DFPT permittivity and Born charges with their ground state (28 atoms, 36 k-points, further k-points of its own for the field's response): 15 s on 16 vCPUs (AMD EPYC).", "phonopy, phonon spectrum and thermal properties from given force constants (28 atoms): 8 s on 4 vCPUs (AMD EPYC).", "phonopy, phonon density of states from given force constants (28 atoms): 5 s on 4 vCPUs (AMD EPYC).", "Together these used 6.3 vCPU-hours."]}}